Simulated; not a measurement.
{"formula": "Mg2Cu3In", "space_group": "P6_3/mmc", "property": "Bader charges", "method": {"name": "r²SCAN, with Bader's analysis of the density", "program": "our DFT code", "known_error": "In our tests on over 100 crystals, our DFT code's and VASP's mean charges of an element differed by 0.01 e in the median, and by about 0.3 e at most, in perchlorates, where our DFT code's match a calculation with all the electrons."}, "notes": ["A Bader charge is not an oxidation state: in a salt it's usually smaller, and in an alloy it also counts how the atoms share the space.", "Our own script averages the atoms' charges, and gives any maximum of the density on a bond between two like atoms of a non-metal or metalloid to those atoms.", "Electrons between the atoms, as in an electride, count as an atom's unless the density has a maximum there."], "values": {"mean_charges_e": {"Mg": 1.56, "Cu": -0.8, "In": -0.7}, "mean_basin_volumes_Å3": {"Mg": 6.5, "Cu": 19.3, "In": 24.9}}, "structure": {"cell": {"a": 5.172, "c": 8.28}, "sites": [["Mg", "4f", "1/3", "2/3", 0.0661], ["Cu", "6h", 0.8237, 0.6474, 0.25], ["In", "2a", 0, 0, 0]], "relaxed_in": "r²SCAN", "starting_structure": "a guess, made by putting other elements into another crystal's structure, and relaxing or resizing it with learned potentials"}, "ground_state": {"method": "r²SCAN", "program": "our DFT code", "energy_above_hull_meV_per_atom": 0, "magnetic_order": "none"}, "run_times": {"this_property": ["Our DFT code, r²SCAN single point with Bader charges (12 atoms, 600 k-points): 29 s on 4 vCPUs (AMD EPYC)."]}}